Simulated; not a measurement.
{"series": "Adsorption of GaEt3 on H-ended (100) faces", "what_changes": "the semiconductor", "about": "These values are gathered from the members' own records, and the series may have further members that aren't given here. A pair of members is compared in the methods that have both. The methods disagree on it if two put it in opposite orders, each by more than any stated margin, and it's otherwise too close to tell if one is within that margin. Signs are counted likewise. A percentage is null where the mean size is within the margin. Agreement between methods doesn't show that they're right.", "quantities": [{"quantity": "adsorption energy, in eV", "methods_and_checks": ["Plane-wave PAW DFT, with one adsorbate in a periodic slab's cell. A learned potential proposed the poses, r²SCAN+rVV10 relaxed the best, and the other functionals took its lowest structure, which they relaxed again on metals and left as it was elsewhere, so another form may be lower in them. Each value is for the lowest structure found in which the adsorbate stays whole, counted from the clean slab and the free adsorbate, and is negative for binding. A member that reacted in every start, or in effect in its lowest structure, is missing. Reactions weren't searched for and no barrier was calculated, so a member with no remark on a lower product may be only metastable too. Members can also differ in their cell, as each one's coverage shows, and unlike surfaces in their slab's thickness and in how fully they're ended."], "members": [{"member": "Si(100)-(2×1), with one H on each dimer atom", "note": "0.8 per nm²; Ga partly bonded to the surface's H at 2.06 Å; its class is unchecked against measurements", "r²SCAN+rVV10": -0.62, "rev-vdW-DF2": -0.61, "RPBE-D3": -0.56, "HSE06-D3": -0.77, "ωB97M-V": -0.72}, {"member": "Si₀.₅Ge₀.₅(100)-(2×1), with one H on each dimer atom", "note": "0.8 per nm²; Ga partly bonded to the surface's H at 2.04 Å; its class is unchecked against measurements", "r²SCAN+rVV10": -0.66, "rev-vdW-DF2": -0.6, "RPBE-D3": -0.57, "HSE06-D3": -0.8, "ωB97M-V": -0.75}, {"member": "Ge(100)-(2×1), with one H on each dimer atom", "note": "0.8 per nm²; Ga partly bonded to the surface's H at 1.99 Å; its class is unchecked against measurements", "r²SCAN+rVV10": -0.68, "rev-vdW-DF2": -0.61, "RPBE-D3": -0.6, "HSE06-D3": -0.83, "ωB97M-V": -0.74}], "agreement": {"margin": 0.05, "all methods": {"on_each_member's_sign": {"agree": 3, "disagree": 0}, "on_each_pair's_order": {"agree": 0, "disagree": 0, "too_close_to_tell": 3}}, "rev-vdW-DF2 against r²SCAN+rVV10": {"on_each_member's_sign": {"agree": 3, "disagree": 0}, "on_each_pair's_order": {"agree": 0, "disagree": 0, "too_close_to_tell": 3}, "mean_difference": 0.0467, "mean_absolute_difference_as_percent_of_the_mean_size": 7.1, "mean_absolute_difference_in_changes_between_members_as_percent_of_their_mean_size": null}, "RPBE-D3 against r²SCAN+rVV10": {"on_each_member's_sign": {"agree": 3, "disagree": 0}, "on_each_pair's_order": {"agree": 0, "disagree": 0, "too_close_to_tell": 3}, "mean_difference": 0.0767, "mean_absolute_difference_as_percent_of_the_mean_size": 11.7, "mean_absolute_difference_in_changes_between_members_as_percent_of_their_mean_size": null}, "HSE06-D3 against r²SCAN+rVV10": {"on_each_member's_sign": {"agree": 3, "disagree": 0}, "on_each_pair's_order": {"agree": 1, "disagree": 0, "too_close_to_tell": 2}, "mean_difference": -0.147, "mean_absolute_difference_as_percent_of_the_mean_size": 22.4, "mean_absolute_difference_in_changes_between_members_as_percent_of_their_mean_size": null}, "ωB97M-V against r²SCAN+rVV10": {"on_each_member's_sign": {"agree": 3, "disagree": 0}, "on_each_pair's_order": {"agree": 0, "disagree": 0, "too_close_to_tell": 3}, "mean_difference": -0.0833, "mean_absolute_difference_as_percent_of_the_mean_size": 12.8, "mean_absolute_difference_in_changes_between_members_as_percent_of_their_mean_size": null}}}]}